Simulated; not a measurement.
{"material": "P-3m1 SrMg₂Bi₂(10-11) on I-42d CuGaTe₂(103)", "family": "junctions of semiconductors and insulators", "design": {"substrate": "CuGaTe2", "film": "SrMg2Bi2", "fit": 1}, "method": "One abrupt interface between two stoichiometric slabs in vacuum, at 0 K, with the film strained to the substrate. Indices are on the axes of each space group's standard setting. Each crystal was relaxed beforehand in r²SCAN+rVV10 in VASP. The learned potential PET-MAD ranked its faces and endings, and with D3 chose the arrangement, and but for magnetic metals and some other magnets set the film's thinning and inner displacements and each slab's far face, which DFT holds as they are. r²SCAN+rVV10 in our DFT code (PAW, 480 eV, dipole correction) relaxed up to 6 Å on each side of the interface, and the same atoms of each slab alone, for up to three pairs of endings. The values are those of the pair with the highest work of separation less the cost of its two cuts, which is the potential's less what the bare slabs gain in DFT. Band edges are those of the unstrained bulk crystals in HSE06, plus any spin–orbit shift, lined up by the atoms' potentials in each slab's middle, and followed to the interface along any field there. The spin–orbit shifts of SrMg₂Bi₂ are HSE06's own, on that build. They're how far the whole zone's edges move, against the mean potential, when the coupling is turned on. The spin–orbit shifts of CuGaTe₂ are from r²SCAN in VASP.", "check_against_measurements": {"summary": "The valence offsets were compared with published measurements on 103 pairs, whatever face was measured, and the conduction offsets on 40, many of them derived from measured gaps. They were 0.91 and 0.93 eV off (root mean square). Half of the valence offsets were within 0.38 eV, but 19 missed by over 1 eV, and the worst by 3.9 eV. Sorted afterwards, those with a face that is said to be made neutral by a partly filled plane, or with a warning of a field, did no better than predicting no change, and those with a gap of over 6 eV were about 1.2 eV off. The work and the dipole are unchecked. About a fifth of the library was added after this comparison: most of its magnets, ordered alloys and semimetals, every crystal of over 24 atoms, and those with Pr, Nd or a noble gas.", "properties": {"valence offset": {"bar": "missed, with a mean error in a change of 0.92 eV, against a bar of 0.35 and 1.76 for predicting no change", "least_change_taken_as_resolved": "0.95 eV"}, "conduction offset": {"bar": "missed, with a mean error in a change of 0.70 eV, against a bar of 0.35 and 1.42 for predicting no change", "least_change_taken_as_resolved": "0.95 eV"}}}, "known_limit": "Our DFT code often warns that a k-mesh, which is shifted off Γ, lacks the crystal's symmetry. For 107 bulk crystals with that warning, the HSE06 gaps were within 0.1 eV of VASP's. Its effect on the slabs is untested.", "warnings": ["Nothing tests how far the two crystals would react in time, or whether this interface could be grown. Other faces, endings or oxygen contents can give very different values."], "caution": "Some of these results are doubtful; see the notes after them.", "substrate": {"formula": "CuGaTe2", "space_group": "I-42d", "lattice_lengths_A": [6.003, 6.003, 11.971], "face": "(103)", "cells_in_the_ending": 1, "outer_planes_before_relaxing": "Te, Ga at 0.4 Å, Te at 0.8 Å, Ga at 1.2 Å", "on_the_relaxed_bare_face": "each element's outermost atom lies at a depth of 0.0 Å for Te, 1.1 Å for Ga and 2.2 Å for Cu", "hse06_gap_eV": 1.2, "r2scan_rvv10_gap_without_spin_orbit_coupling_eV": 0.78, "spin_orbit_coupling_included": true, "bare_ionisation_energy_eV": 5.3, "bare_electron_affinity_eV": 4.1}, "film": {"formula": "SrMg2Bi2", "space_group": "P-3m1", "lattice_lengths_A": [4.796, 4.796, 7.939], "face": "(10-11)", "cells_in_the_ending": 1, "outer_planes_before_relaxing": "Mg, SrBi at 0.9 Å, Bi at 1.4 Å, Mg at 2.1 Å", "on_the_relaxed_bare_face": "each element's outermost atom lies at a depth of 0.0 Å for Mg, 0.3 Å for Bi and 0.8 Å for Sr", "note": "The lattice lengths are the unstrained crystal's, and the bare levels the strained film's.", "hse06_gap_eV": 0.48, "r2scan_rvv10_gap_without_spin_orbit_coupling_eV": 1.14, "spin_orbit_coupling_included": true, "bare_ionisation_energy_eV": 3.31, "bare_electron_affinity_eV": 2.83}, "fit": "3 cells of SrMg₂Bi₂(10-11) on 2 of CuGaTe₂(103), with [01-1-1] along [3-1-1], in 129.8 Å² and 202 atoms; the film is strained by +4.9% and −4.0% in the plane and +0.1% along its normal", "values": {"valence_offset_eV": 0.33, "conduction_offset_eV": -0.39, "work_of_separation_J_per_m2": 0.54, "shortest_distance_across_A": 2.71, "interface_dipole_eV": -1.66, "alignment": "straddling (type I), with the lower conduction edge in SrMg₂Bi₂ and the higher valence edge in SrMg₂Bi₂"}, "standard_errors": {"work_of_separation_J_per_m2": 0.01, "valence_offset_eV": 0.16, "conduction_offset_eV": 0.16, "interface_dipole_eV": 0.27, "shortest_distance_across_A": 0.06}, "definitions": {"valence_offset_eV": "The film's valence edge less the substrate's.", "conduction_offset_eV": "The film's conduction edge less the substrate's.", "work_of_separation_J_per_m2": "The energy to part the interface into two relaxed slabs, with the film still strained.", "shortest_distance_across_A": "The shortest distance between an atom of the substrate and one of the film.", "interface_dipole_eV": "How far joining raises the film's levels against the substrate's, from where a common vacuum level puts them.", "standard_errors": "Rough allowances for tied endings, a field in a slab, charge in r²SCAN's bands or a semimetal's gap on the k-mesh. They aren't statistical, and leave out the method's own error."}, "search": ["the learned potential PET-MAD, with D3's dispersion, relaxed 32 placings of 2 pairs of endings, and has a work of separation of 0.56 J/m² for this one", "CuGaTe₂ ends, before relaxing and in one cell of its face, in Te, Ga at 0.4 Å, Te at 0.8 Å, Ga at 1.2 Å", "SrMg₂Bi₂ ends, before relaxing and in one cell of its face, in Mg, SrBi at 0.9 Å, Bi at 1.4 Å, Mg at 2.1 Å"], "other_endings": ["in the same DFT with CuGaTe₂ ending in Cu, Te at 0.4 Å, Cu at 0.8 Å, Te at 1.3 Å, which ranks 0.02 J/m² behind: valence offset +0.64 eV, conduction offset −0.07 eV, dipole −1.12 eV and work of separation 0.52 J/m², with a bare ionisation energy of 5.08 eV for CuGaTe₂ and Bi–Cu nearest across (its joined cell's furthest atom, of Bi, moved 1.16 Å; less sure, for next to no gap in the joined cell and a rearranged bare slab)", "another pair of endings ties with the first, in this ranking or in the potential's alone, so its values could have come first"], "bonding": "shortest distance across 2.71 Å (Mg–Ga, the film's atom first); contacts within 1.17 times their covalent radii and 0.7 Å of both atoms' shortest: Mg–Ga 0.8 per nm² at 2.71 Å, Mg–Te 3.1 per nm² at 2.73–3.25 Å, Bi–Ga 1.5 per nm² at 2.75–2.92 Å, Bi–Te 1.5 per nm² at 2.97–3.04 Å, Sr–Te 3.1 per nm² at 3.22–3.46 Å, Sr–Ga 1.5 per nm² at 3.27–3.54 Å, Sr–Cu 0.8 per nm² at 3.65 Å", "structure": {"cell_A": [[3.002, 10.812, 0.0], [-12.006, 0.0, 0.0], [0.0, 0.0, 57.6]], "symbols": "Cu Te Cu Te Ga Te Ga Te Cu Te Cu Te Ga Te Ga Te Cu Te Cu Te Ga Te Ga Te Cu Te Cu Te Ga Te Ga Te Cu Te Cu Te Ga Te Ga Te Cu Te Cu Te Ga Te Ga Te Cu Te Cu Te Ga Te Ga Te Cu Te Cu Te Ga Te Ga Te Cu Te Cu Te Ga Te Ga Te Cu Te Cu Te Ga Te Ga Te Cu Te Cu Te Ga Te Ga Te Cu Te Cu Te Ga Te Ga Te Cu Te Cu Te Ga Te Ga Te Cu Te Cu Te Ga Te Ga Te Mg Bi Sr Bi Mg Mg Bi Sr Bi Mg Mg Bi Sr Bi Mg Mg Bi Sr Bi Mg Mg Bi Sr Bi Mg Mg Bi Sr Bi Mg Mg Bi Sr Bi Mg Mg Bi Sr Bi Mg Mg Bi Sr Bi Mg Mg Bi Sr Bi Mg Mg Bi Sr Bi Mg Mg Bi Sr Bi Mg Mg Bi Sr Bi Mg Mg Bi Sr Bi Mg Mg Bi Sr Bi Mg Mg Bi Sr Bi Mg Mg Bi Sr Bi Mg Mg Bi Sr Bi Mg", "substrate_atoms": 112, "positions_from_the_learned_potential_A": [[-3.18, 5.94, 7.4], [-4.88, 4.41, 6.66], [-3.53, 2.63, 7.87], [-4.68, 0.42, 7.44], [-6.44, 9.45, 8.66], [-7.48, 7.04, 8.75], [-5.92, 4.87, 8.98], [-1.51, 2.78, 9.4], [-5.82, 0.79, 9.72], [-4.41, 9.58, 10.28], [-3.07, 7.43, 10.74], [-4.51, 5.37, 11.16], [-2.98, 3.26, 11.53], [-4.57, 1.21, 11.95], [-6.0, 9.94, 12.37], [-7.5, 7.8, 12.74], [-6.0, 5.78, 13.2], [-1.43, 3.71, 13.61], [-6.0, 1.63, 14.03], [-4.5, 10.42, 14.48], [-3.0, 8.28, 14.86], [-4.57, 6.21, 15.27], [-3.0, 4.13, 15.69], [-4.5, 1.99, 16.07], [-6.0, 10.78, 16.52], [-7.43, 8.71, 16.94], [-6.0, 6.63, 17.35], [-1.5, 4.61, 17.81], [-6.0, 2.47, 18.18], [-1.57, 0.39, 18.6], [-3.0, 9.13, 19.01], [-4.5, 6.99, 19.39], [-3.0, 4.97, 19.84], [-4.43, 2.89, 20.26], [-3.0, 0.81, 20.67], [-7.5, 9.61, 21.13], [-6.0, 7.47, 21.51], [-1.57, 5.39, 21.92], [-6.0, 3.31, 22.34], [-1.5, 1.18, 22.71], [-3.0, 9.97, 23.17], [-4.43, 7.89, 23.58], [-2.97, 5.83, 24.03], [-4.48, 3.79, 24.43], [-2.94, 1.66, 24.89], [-7.58, 10.38, 25.25], [-6.03, 8.27, 25.68], [-7.62, 6.22, 26.09], [-6.11, 4.2, 26.34], [-1.35, 2.06, 26.98], [-3.09, 10.76, 27.11], [-4.46, 8.72, 27.71], [-2.63, 6.81, 28.52], [-4.51, 4.76, 28.24], [-3.11, 2.68, 28.9], [-4.74, 0.68, 29.12], [-9.18, 5.94, 7.4], [1.12, 4.41, 6.66], [-9.53, 2.63, 7.87], [-10.68, 0.42, 7.44], [-0.43, 9.45, 8.66], [-1.48, 7.04, 8.75], [0.08, 4.87, 8.98], [-7.52, 2.78, 9.4], [0.18, 0.79, 9.72], [1.6, 9.58, 10.28], [-9.07, 7.43, 10.74], [1.49, 5.37, 11.16], [-8.98, 3.26, 11.53], [-10.57, 1.21, 11.95], [-0.0, 9.94, 12.37], [-1.5, 7.8, 12.74], [-0.0, 5.78, 13.2], [-7.43, 3.71, 13.61], [0.0, 1.63, 14.03], [1.5, 10.42, 14.48], [-9.0, 8.28, 14.86], [1.43, 6.21, 15.27], [-9.0, 4.13, 15.69], [-10.51, 1.99, 16.07], [0.0, 10.78, 16.52], [-1.43, 8.71, 16.94], [0.0, 6.63, 17.35], [-7.5, 4.61, 17.81], [-0.0, 2.47, 18.18], [-7.57, 0.39, 18.6], [-9.0, 9.13, 19.01], [1.5, 6.99, 19.39], [-9.0, 4.97, 19.84], [-10.44, 2.89, 20.26], [-9.0, 0.81, 20.67], [-1.5, 9.61, 21.13], [-0.0, 7.47, 21.51], [-7.57, 5.39, 21.92], [0.0, 3.31, 22.34], [-7.5, 1.18, 22.71], [-9.0, 9.97, 23.17], [1.57, 7.89, 23.58], [-9.01, 5.82, 24.0], [-10.51, 3.8, 24.44], [-9.04, 1.66, 24.83], [-1.51, 10.38, 25.16], [-0.03, 8.25, 25.66], [-1.49, 6.15, 26.08], [0.06, 4.15, 26.52], [-7.44, 2.1, 26.88], [-8.98, 10.71, 27.38], [1.49, 8.67, 27.76], [-8.78, 6.64, 28.58], [-10.52, 4.48, 28.62], [-8.82, 2.54, 29.15], [-10.36, 0.21, 29.38], [1.74, 9.41, 50.94], [-9.98, 6.65, 50.63], [-1.55, 7.01, 50.17], [-11.08, 0.17, 50.05], [-7.75, 8.29, 49.12], [1.68, 6.48, 47.71], [-1.07, 7.33, 46.85], [-10.64, 0.42, 46.55], [-8.2, 7.97, 46.26], [1.07, 8.82, 45.46], [-1.47, 7.08, 43.95], [-10.2, 0.72, 43.16], [-7.76, 8.27, 42.86], [0.7, 8.61, 42.57], [0.96, 5.86, 41.78], [-10.58, 0.51, 40.27], [-7.31, 8.57, 39.47], [1.14, 8.91, 39.18], [0.58, 5.65, 38.89], [-5.15, 10.1, 38.09], [-7.69, 8.36, 36.58], [1.58, 9.21, 35.79], [1.06, 5.9, 35.46], [-5.57, 9.92, 35.18], [-8.28, 10.69, 34.3], [1.08, 8.73, 33.1], [1.51, 6.22, 32.08], [-4.42, 10.18, 30.7], [-0.48, 0.01, 31.45], [-8.36, 7.98, 30.91], [-4.27, 2.2, 50.94], [-0.97, 10.26, 50.63], [-4.55, 10.61, 50.17], [-2.08, 3.77, 50.05], [-1.74, 1.08, 49.12], [-1.32, 10.08, 47.71], [-7.07, 0.12, 46.85], [-1.64, 4.03, 46.55], [-2.19, 0.76, 46.26], [-4.93, 1.62, 45.46], [-4.47, 10.68, 43.95], [-1.2, 4.33, 43.16], [-1.75, 1.06, 42.86], [-5.31, 1.4, 42.57], [-2.04, 9.46, 41.78], [-1.58, 4.11, 40.27], [-1.31, 1.36, 39.47], [-4.87, 1.7, 39.18], [-2.42, 9.25, 38.89], [-11.15, 2.9, 38.09], [-1.69, 1.15, 36.58], [-4.42, 2.0, 35.79], [-2.05, 9.54, 35.57], [0.49, 2.62, 35.16], [-2.23, 3.49, 34.45], [-4.74, 1.66, 32.7], [-1.46, 9.66, 32.37], [-11.15, 3.06, 31.65], [-2.64, 3.31, 31.55], [0.15, 9.7, 29.97], [-7.27, 5.8, 50.94], [-6.98, 3.05, 50.63], [-10.55, 3.4, 50.17], [-5.08, 7.38, 50.05], [-4.74, 4.69, 49.12], [-7.32, 2.88, 47.71], [-10.07, 3.72, 46.85], [-4.64, 7.63, 46.55], [-5.2, 4.37, 46.26], [-7.93, 5.22, 45.46], [-10.47, 3.47, 43.95], [-4.2, 7.93, 43.16], [-4.75, 4.67, 42.86], [-8.31, 5.01, 42.57], [-8.04, 2.26, 41.78], [-4.58, 7.72, 40.27], [-4.31, 4.97, 39.47], [-7.87, 5.31, 39.18], [-8.42, 2.04, 38.89], [-2.15, 6.5, 38.09], [-4.69, 4.75, 36.58], [-7.42, 5.61, 35.79], [-8.0, 2.33, 35.39], [-2.52, 6.24, 35.2], [-5.25, 7.18, 34.45], [-7.8, 5.5, 32.87], [-7.55, 2.71, 31.74], [-2.02, 6.55, 31.74], [-5.67, 7.19, 31.66], [-5.32, 4.49, 30.88]], "relaxed_positions_A": [[-3.18, 5.94, 7.4], [-4.88, 4.41, 6.66], [-3.53, 2.63, 7.87], [-4.68, 0.42, 7.44], [-6.44, 9.45, 8.66], [-7.48, 7.04, 8.75], [-5.92, 4.87, 8.98], [-1.51, 2.78, 9.4], [-5.82, 0.79, 9.72], [-4.41, 9.58, 10.28], [-3.07, 7.43, 10.74], [-4.51, 5.37, 11.16], [-2.98, 3.26, 11.53], [-4.57, 1.21, 11.95], [-6.0, 9.94, 12.37], [-7.5, 7.8, 12.74], [-6.0, 5.78, 13.2], [-1.43, 3.71, 13.61], [-6.0, 1.63, 14.03], [-4.5, 10.42, 14.48], [-3.0, 8.28, 14.86], [-4.57, 6.21, 15.27], [-3.0, 4.13, 15.69], [-4.5, 1.99, 16.07], [-6.0, 10.78, 16.52], [-7.43, 8.71, 16.94], [-6.0, 6.63, 17.35], [-1.5, 4.61, 17.81], [-6.0, 2.47, 18.18], [-1.57, 0.39, 18.6], [-3.0, 9.13, 19.01], [-4.5, 6.99, 19.39], [-3.0, 4.97, 19.84], [-4.43, 2.89, 20.26], [-3.0, 0.81, 20.67], [-7.5, 9.61, 21.13], [-6.0, 7.47, 21.51], [-1.57, 5.39, 21.92], [-6.0, 3.31, 22.34], [-1.5, 1.18, 22.71], [-3.0, 9.97, 23.17], [-4.43, 7.89, 23.58], [-3.0, 5.82, 24.01], [-4.48, 3.76, 24.41], [-2.96, 1.65, 24.88], [-7.54, 10.36, 25.2], [-6.02, 8.23, 25.66], [-7.57, 6.15, 26.03], [-6.09, 4.13, 26.33], [-1.39, 2.06, 27.01], [-3.1, 10.64, 27.27], [-4.52, 8.6, 27.78], [-2.55, 6.79, 28.53], [-4.49, 4.68, 28.23], [-3.1, 2.6, 29.0], [-4.46, 0.26, 29.23], [-9.18, 5.94, 7.4], [1.12, 4.41, 6.66], [-9.53, 2.63, 7.87], [-10.68, 0.42, 7.44], [-0.43, 9.45, 8.66], [-1.48, 7.04, 8.75], [0.08, 4.87, 8.98], [-7.52, 2.78, 9.4], [0.18, 0.79, 9.72], [1.6, 9.58, 10.28], [-9.07, 7.43, 10.74], [1.49, 5.37, 11.16], [-8.98, 3.26, 11.53], [-10.57, 1.21, 11.95], [0.0, 9.94, 12.37], [-1.5, 7.8, 12.74], [0.0, 5.78, 13.2], [-7.43, 3.71, 13.61], [0.0, 1.63, 14.03], [1.5, 10.42, 14.48], [-9.0, 8.28, 14.86], [1.43, 6.21, 15.27], [-9.0, 4.13, 15.69], [-10.51, 1.99, 16.07], [0.0, 10.78, 16.52], [-1.43, 8.71, 16.94], [0.0, 6.63, 17.35], [-7.5, 4.61, 17.81], [0.0, 2.47, 18.18], [-7.57, 0.39, 18.6], [-9.0, 9.13, 19.01], [1.5, 6.99, 19.39], [-9.0, 4.97, 19.84], [-10.44, 2.89, 20.26], [-9.0, 0.81, 20.67], [-1.5, 9.61, 21.13], [0.0, 7.47, 21.51], [-7.57, 5.39, 21.92], [0.0, 3.31, 22.34], [-7.5, 1.18, 22.71], [-9.0, 9.97, 23.17], [1.57, 7.89, 23.58], [-9.04, 5.8, 23.98], [-10.5, 3.76, 24.46], [-8.99, 1.64, 24.85], [-1.56, 10.38, 25.25], [-0.07, 8.23, 25.61], [-1.52, 6.13, 26.07], [0.03, 4.14, 26.5], [-7.39, 2.03, 26.97], [-8.99, 10.76, 27.24], [1.62, 8.62, 27.57], [-8.64, 6.66, 28.48], [-10.51, 4.57, 28.58], [-8.89, 2.6, 29.1], [-10.4, 0.21, 29.25], [1.58, 9.78, 50.9], [-10.13, 7.03, 50.59], [-1.7, 7.38, 50.13], [-11.23, 0.54, 50.01], [-7.9, 8.67, 49.08], [1.53, 6.86, 47.67], [-1.22, 7.7, 46.81], [-10.8, 0.8, 46.51], [-8.35, 8.35, 46.21], [0.92, 9.2, 45.42], [-1.62, 7.45, 43.91], [-10.35, 1.1, 43.12], [-7.91, 8.65, 42.82], [0.54, 8.99, 42.53], [0.81, 6.24, 41.74], [-10.74, 0.88, 40.23], [-7.46, 8.95, 39.43], [0.98, 9.29, 39.14], [0.43, 6.02, 38.84], [-5.3, 10.48, 38.05], [-7.85, 8.73, 36.54], [1.43, 9.59, 35.75], [0.9, 6.3, 35.41], [-5.69, 10.27, 35.13], [-8.37, 11.07, 34.18], [1.2, 9.2, 33.02], [1.33, 6.67, 31.92], [-4.55, 10.37, 30.61], [-0.56, 0.4, 31.28], [-8.26, 8.23, 30.66], [-4.42, 2.57, 50.9], [-1.13, 10.63, 50.59], [-4.71, 10.99, 50.13], [-2.23, 4.15, 50.01], [-1.9, 1.46, 49.08], [-1.47, 10.46, 47.67], [-7.23, 0.49, 46.81], [-1.79, 4.4, 46.51], [-2.35, 1.14, 46.21], [-5.08, 1.99, 45.42], [-4.62, 11.06, 43.91], [-1.35, 4.7, 43.12], [-1.91, 1.44, 42.82], [-5.46, 1.78, 42.53], [-2.19, 9.84, 41.74], [-1.73, 4.49, 40.23], [-1.46, 1.74, 39.43], [-5.02, 2.08, 39.14], [-2.57, 9.63, 38.84], [-11.31, 3.27, 38.05], [-1.84, 1.53, 36.54], [-4.57, 2.38, 35.75], [-2.22, 9.91, 35.53], [0.38, 2.99, 35.13], [-2.32, 3.83, 34.43], [-4.89, 2.08, 32.82], [-1.51, 10.1, 32.11], [-11.21, 3.42, 31.65], [-2.72, 3.51, 31.57], [0.46, 9.03, 30.01], [-7.42, 6.18, 50.9], [-7.13, 3.43, 50.59], [-10.71, 3.78, 50.13], [-5.23, 7.75, 50.01], [-4.9, 5.06, 49.08], [-7.47, 3.25, 47.67], [-10.23, 4.1, 46.81], [-4.8, 8.01, 46.51], [-5.35, 4.74, 46.21], [-8.08, 5.6, 45.42], [-10.62, 3.85, 43.91], [-4.35, 8.31, 43.12], [-4.91, 5.04, 42.82], [-8.46, 5.38, 42.53], [-8.19, 2.63, 41.74], [-4.73, 8.09, 40.23], [-4.46, 5.34, 39.43], [-8.02, 5.68, 39.14], [-8.57, 2.42, 38.84], [-2.3, 6.88, 38.05], [-4.85, 5.13, 36.54], [-7.58, 5.98, 35.75], [-8.16, 2.69, 35.41], [-2.64, 6.61, 35.17], [-5.38, 7.54, 34.44], [-7.93, 5.81, 32.79], [-7.66, 2.93, 31.73], [-2.27, 6.8, 31.79], [-5.71, 7.4, 31.65], [-5.43, 4.7, 30.81]], "largest_force_eV_per_A": 0.058}, "notes_on_the_results": {"warnings": ["The joined cell has rearranged, moving an atom of Mg in SrMg₂Bi₂ by 2.8 Å, and another search could end elsewhere.", "The comparison with measurements had no search of the whole zone, and took every spin–orbit shift from r²SCAN, so it doesn't test how the edges of SrMg₂Bi₂ are found here."]}, "run_times": ["structure search with the learned potential PET-MAD and D3 (202 atoms): 476 s on 16 vCPUs (AMD EPYC).", "r²SCAN+rVV10 potentials and edges of a bulk crystal in our DFT code, 2 runs (5 to 8 atoms): 5 to 8 s each on 16 vCPUs (AMD EPYC).", "HSE06 band edges of a bulk crystal in our DFT code, 2 runs (5 to 8 atoms): 10 to 24 s each on 16 vCPUs (AMD EPYC, Intel Xeon).", "r²SCAN+rVV10 relaxation of a slab in our DFT code, 6 runs (90 to 202 atoms): 136 to 3,837 s each on 16 vCPUs (AMD EPYC, Intel Xeon).", "r²SCAN+rVV10 single point of a slab in our DFT code, 5 runs (90 to 202 atoms): 48 to 541 s each on 16 vCPUs (AMD EPYC, Intel Xeon).", "HSE06 band edges of CuGaTe₂, at listed points and over the zone, in our DFT code (8 atoms): 24 s on 16 vCPUs (AMD EPYC).", "HSE06 band edges of SrMg₂Bi₂, at listed points and over the zone, in our DFT code (5 atoms): 22 s on 16 vCPUs (Intel Xeon).", "HSE06 band edges of SrMg₂Bi₂ over the zone, without and with spin–orbit coupling, each started from r²SCAN, in our DFT code (5 atoms): 219 s on 16 vCPUs (Intel Xeon)."]}